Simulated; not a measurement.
{"formula": "BaBi2O6", "space_group": "Fddd", "property": "infrared spectrum", "method": {"name": "r²SCAN, from the harmonic vibrations at Γ and the Born charges", "program": "dft", "known_error": "In our tests of r²SCAN on 200 measured infrared and Raman lines of 41 crystals, half of the frequencies were within 1.6% and nine in ten within 7%, soft ones worst, but no intensity was compared with a measurement."}, "notes": ["By symmetry, the optical modes are 5Ag + 7B1g + 8B2g + 7B3g, seen in Raman spectra alone; 6B1u + 7B2u + 6B3u, seen in infrared spectra alone; and 5Au, seen in neither.", "Only a few kinds of bond are examined in naming a mode's motion, so it may also stretch others.", "The lines are at their harmonic, transverse frequencies. Stability away from Γ wasn't calculated. Intensities are areas, averaged over directions and for a mole of the formula as it's written. A relative one has the largest as 100, and is null where symmetry forbids the line. Brackets give the direction of the field that is absorbed. Only the main shares of the kinetic energy are given.", "The values leave out spin–orbit coupling.", "The remaining notes are on the crystal's structure and ground state.", "The gap in r²SCAN is typically 20 to 30% too narrow, by our tests."], "caution": "Some of these results are doubtful; see the notes after them.", "values": {"infrared_active_lines": 19, "strongest_line_cm-1": 426, "its_intensity_km_per_mol": 1089, "total_intensity_km_per_mol": 5470, "highest_polar_longitudinal_frequency_cm-1": 578, "lines": [{"frequency_cm-1": 44, "symmetry": "B2u (∥ b)", "relative_intensity": 0, "raman_active": false, "kinetic_energy": "Bi 75%, O 25%"}, {"frequency_cm-1": 48, "symmetry": "B1g", "relative_intensity": null, "raman_active": true, "kinetic_energy": "Ba 67%, O 26%"}, {"frequency_cm-1": 69, "symmetry": "B3g", "relative_intensity": null, "raman_active": true, "kinetic_energy": "Bi 59%, Ba 34%"}, {"frequency_cm-1": 71, "symmetry": "B2g", "relative_intensity": null, "raman_active": true, "kinetic_energy": "Bi 46%, O 28%, Ba 26%"}, {"frequency_cm-1": 73, "symmetry": "B3u (∥ a)", "relative_intensity": 0, "raman_active": false, "kinetic_energy": "Bi 85%"}, {"frequency_cm-1": 77, "symmetry": "B1u (∥ c)", "relative_intensity": 6, "raman_active": false, "kinetic_energy": "Ba 78%, Bi 16%"}, {"frequency_cm-1": 81, "symmetry": "B2g", "relative_intensity": null, "raman_active": true, "kinetic_energy": "Ba 68%, Bi 30%"}, {"frequency_cm-1": 87, "symmetry": "B2u (∥ b)", "relative_intensity": 7, "raman_active": false, "kinetic_energy": "Ba 72%"}, {"frequency_cm-1": 112, "symmetry": "B1g", "relative_intensity": null, "raman_active": true, "kinetic_energy": "O 70%, Bi 18%"}, {"frequency_cm-1": 115, "symmetry": "B3u (∥ a)", "relative_intensity": 11, "raman_active": false, "kinetic_energy": "Ba 72%, Bi 17%"}, {"frequency_cm-1": 115, "symmetry": "B3g", "relative_intensity": null, "raman_active": true, "kinetic_energy": "Ba 62%, Bi 37%"}, {"frequency_cm-1": 130, "symmetry": "B2g", "relative_intensity": null, "raman_active": true, "kinetic_energy": "O 64%, Bi 32%"}, {"frequency_cm-1": 133, "symmetry": "B1g", "relative_intensity": null, "raman_active": true, "kinetic_energy": "Bi 68%, Ba 19%"}, {"frequency_cm-1": 141, "symmetry": "B1u (∥ c)", "relative_intensity": 7, "raman_active": false, "kinetic_energy": "O 97%"}, {"frequency_cm-1": 164, "symmetry": "Au", "relative_intensity": null, "raman_active": false, "kinetic_energy": "Bi 85%"}, {"frequency_cm-1": 181, "symmetry": "B2u (∥ b)", "relative_intensity": 0, "raman_active": false, "kinetic_energy": "O 77%, Bi 16%"}, {"frequency_cm-1": 199, "symmetry": "Ag", "relative_intensity": null, "raman_active": true, "kinetic_energy": "O 50%, Bi 50%"}, {"frequency_cm-1": 202, "symmetry": "B3g", "relative_intensity": null, "raman_active": true, "kinetic_energy": "O 62%, Bi 38%"}, {"frequency_cm-1": 213, "symmetry": "Ag", "relative_intensity": null, "raman_active": true, "kinetic_energy": "O 52%, Bi 48%"}, {"frequency_cm-1": 217, "symmetry": "B3g", "relative_intensity": null, "raman_active": true, "kinetic_energy": "Bi 54%, O 43%"}, {"frequency_cm-1": 221, "symmetry": "B2g", "relative_intensity": null, "raman_active": true, "kinetic_energy": "Bi 79%, O 19%"}, {"frequency_cm-1": 226, "symmetry": "B3u (∥ a)", "relative_intensity": 9, "raman_active": false, "kinetic_energy": "O 87%"}, {"frequency_cm-1": 238, "symmetry": "B2u (∥ b)", "relative_intensity": 24, "raman_active": false, "kinetic_energy": "O 88%"}, {"frequency_cm-1": 244, "symmetry": "B1g", "relative_intensity": null, "raman_active": true, "kinetic_energy": "O 98%"}, {"frequency_cm-1": 255, "symmetry": "B1u (∥ c)", "relative_intensity": 63, "raman_active": false, "kinetic_energy": "O 90%"}, {"frequency_cm-1": 258, "symmetry": "B2g", "relative_intensity": null, "raman_active": true, "kinetic_energy": "O 94%"}, {"frequency_cm-1": 288, "symmetry": "Au", "relative_intensity": null, "raman_active": false, "kinetic_energy": "O 95%"}, {"frequency_cm-1": 381, "symmetry": "B1g", "relative_intensity": null, "raman_active": true, "kinetic_energy": "O 100%", "motion": "stretches Bi–O"}, {"frequency_cm-1": 384, "symmetry": "Ag", "relative_intensity": null, "raman_active": true, "kinetic_energy": "O 100%", "motion": "stretches Bi–O"}, {"frequency_cm-1": 388, "symmetry": "B2u (∥ b)", "relative_intensity": 73, "raman_active": false, "kinetic_energy": "O 96%", "motion": "stretches Bi–O"}, {"frequency_cm-1": 416, "symmetry": "B3u (∥ a)", "relative_intensity": 88, "raman_active": false, "kinetic_energy": "O 93%", "motion": "stretches Bi–O"}, {"frequency_cm-1": 426, "symmetry": "B1u (∥ c)", "relative_intensity": 100, "raman_active": false, "kinetic_energy": "O 93%", "motion": "stretches Bi–O"}, {"frequency_cm-1": 441, "symmetry": "B2g", "relative_intensity": null, "raman_active": true, "kinetic_energy": "O 100%", "motion": "stretches Bi–O"}, {"frequency_cm-1": 455, "symmetry": "B3g", "relative_intensity": null, "raman_active": true, "kinetic_energy": "O 92%", "motion": "stretches Bi–O"}, {"frequency_cm-1": 463, "symmetry": "B3u (∥ a)", "relative_intensity": 2, "raman_active": false, "kinetic_energy": "O 95%", "motion": "stretches Bi–O"}, {"frequency_cm-1": 463, "symmetry": "B2u (∥ b)", "relative_intensity": 24, "raman_active": false, "kinetic_energy": "O 89%", "motion": "stretches Bi–O"}, {"frequency_cm-1": 474, "symmetry": "B1u (∥ c)", "relative_intensity": 22, "raman_active": false, "kinetic_energy": "O 99%", "motion": "stretches Bi–O"}, {"frequency_cm-1": 481, "symmetry": "B3u (∥ a)", "relative_intensity": 40, "raman_active": false, "kinetic_energy": "O 88%", "motion": "stretches Bi–O"}, {"frequency_cm-1": 484, "symmetry": "B3g", "relative_intensity": null, "raman_active": true, "kinetic_energy": "O 96%", "motion": "stretches Bi–O"}, {"frequency_cm-1": 488, "symmetry": "B2g", "relative_intensity": null, "raman_active": true, "kinetic_energy": "O 97%", "motion": "stretches Bi–O"}, {"frequency_cm-1": 488, "symmetry": "Au", "relative_intensity": null, "raman_active": false, "kinetic_energy": "O 97%", "motion": "stretches Bi–O"}, {"frequency_cm-1": 496, "symmetry": "B2u (∥ b)", "relative_intensity": 23, "raman_active": false, "kinetic_energy": "O 96%", "motion": "stretches Bi–O"}, {"frequency_cm-1": 529, "symmetry": "B1g", "relative_intensity": null, "raman_active": true, "kinetic_energy": "O 96%", "motion": "stretches Bi–O"}, {"frequency_cm-1": 550, "symmetry": "B2g", "relative_intensity": null, "raman_active": true, "kinetic_energy": "O 97%", "motion": "stretches Bi–O"}, {"frequency_cm-1": 551, "symmetry": "B3g", "relative_intensity": null, "raman_active": true, "kinetic_energy": "O 98%", "motion": "stretches Bi–O"}, {"frequency_cm-1": 555, "symmetry": "Ag", "relative_intensity": null, "raman_active": true, "kinetic_energy": "O 99%", "motion": "stretches Bi–O"}, {"frequency_cm-1": 557, "symmetry": "Au", "relative_intensity": null, "raman_active": false, "kinetic_energy": "O 95%", "motion": "stretches Bi–O"}, {"frequency_cm-1": 563, "symmetry": "B1u (∥ c)", "relative_intensity": 2, "raman_active": false, "kinetic_energy": "O 100%", "motion": "stretches Bi–O"}, {"frequency_cm-1": 585, "symmetry": "B1g", "relative_intensity": null, "raman_active": true, "kinetic_energy": "O 96%", "motion": "stretches Bi–O"}, {"frequency_cm-1": 592, "symmetry": "Ag", "relative_intensity": null, "raman_active": true, "kinetic_energy": "O 99%", "motion": "stretches Bi–O"}, {"frequency_cm-1": 593, "symmetry": "Au", "relative_intensity": null, "raman_active": false, "kinetic_energy": "O 99%", "motion": "stretches Bi–O"}]}, "structure": {"origin_choice": 2, "cell": {"a": 7.96, "b": 8.138, "c": 19.291}, "sites": [["Ba", "8a", 0.125, 0.125, 0.125], ["Bi", "16g", 0.125, 0.125, 0.5403], ["O", "16e", 0.4572, 0.125, 0.125], ["O", "32h", 0.087, 0.3695, 0.027]], "relaxed_in": "r²SCAN", "starting_structure": "a guess, made by putting other elements into another crystal's structure, and relaxing or resizing it with learned potentials"}, "ground_state": {"method": "r²SCAN", "program": "dft", "energy_above_hull_meV_per_atom": 24, "magnetic_order": "none"}, "notes_on_the_results": {"notes": ["The second strongest line, at 416 cm⁻¹, is 88% as strong as the strongest, so a small error could make them change places.", "The Born charges, as means over directions and each element's atoms, are 2.88 for Ba, 4.42 for Bi and −1.95 for O. A line's dipole needn't follow from the mean Born charges, since their principal values run from 2.63 to 5.34 for Bi and from −2.80 to −1.04 for O.", "The remaining notes are on the crystal's structure and ground state.", "The crystal lies 24 meV per atom above another structure of this formula, one built by analogy with a form of SrBi₂O₆, in space group P-31m."]}, "run_times": {"this_property": ["r²SCAN DFPT Γ-point phonons, permittivity and Born charges with their ground state (18 atoms, 75 k-points, further k-points of its own for the field's response): 2.0 min on 16 vCPUs (AMD EPYC)."]}}